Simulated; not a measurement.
{"series": "Selective deposition: AlMe₂(OiPr) [isopropoxodimethylaluminium] on a layer of BuSH [butanethiol] on each surface", "what_changes": "the surface", "about": "These values are gathered from the members' own records, and the series may have further members that aren't given here. A pair of members is compared in the methods that have both. The methods disagree on it if two put it in opposite orders, each by more than any stated margin, and it's otherwise too close to tell if one is within that margin. Signs are counted likewise. A percentage is null where the mean size is within the margin. Agreement between methods doesn't show that they're right.", "quantities": [{"quantity": "the whole precursor's adsorption energy on the full layer, in eV", "methods_and_checks": ["Plane-wave PAW DFT on slabs in the DFT code. Learned potentials proposed the structures, r²SCAN+rVV10 converged them, and any other method is a single point on those. Energies have no zero-point terms. Each member has the fastest of its searched reactions, by transition-state theory at 250 °C and 10 Pa, so the sort can change along the series. A product can fall back until its by-product leaves, or until a further step uses it up, which is assumed to take a second. An H atom that splits off an arriving molecule on a metal is assumed not to return. The layer is one packing in a small periodic cell, on an ideal slab, and a missing molecule repeats in every cell. A real layer has a range of gaps, and boundaries and dirt, and can spread aside to make room. A co-reactant can also change it, as by hydrolysing a silane's remaining ligands. So these numbers don't say whether a real film grows. No barrier in a layer has been checked against a measurement. Forty cases on layers were searched again, from another seed and with twice the effort. In r²SCAN+rVV10, 76 bound states moved by 0.06 eV on average (5% of the binding), and three were lower by 0.2 to 0.9 eV. 126 reactions' tops moved by 0.15 eV (13% of their mean distance from the gas's level): 12 were lower by 0.2 to 1.3 eV, and 14 higher by 0.2 to 1.0. So the fastest rate at 250 °C moved over a hundredfold on 17 of 75 faces. Both searches share their potentials and their rules for sites, and can miss the same path. These are calculated steps on ideal slabs, and no forecast of whether or where a film grows, even where the methods agree. A rule that we built on such steps called 22 of 50 published cases of selective deposition rightly (44%), where always saying “no selectivity” gets 25."], "members": [{"member": "bare Cu(111)", "r²SCAN+rVV10": -0.38, "rev-vdW-DF2": -0.35, "optB88-vdW": -0.54}, {"member": "bare Ru(0001)", "r²SCAN+rVV10": -0.46, "rev-vdW-DF2": -0.38, "optB88-vdW": -0.58}]}, {"quantity": "the energy of the fastest reaction's top on the full layer, from the reactants, in eV", "methods_and_checks": ["Plane-wave PAW DFT on slabs in the DFT code. Learned potentials proposed the structures, r²SCAN+rVV10 converged them, and any other method is a single point on those. Energies have no zero-point terms. Each member has the fastest of its searched reactions, by transition-state theory at 250 °C and 10 Pa, so the sort can change along the series. A product can fall back until its by-product leaves, or until a further step uses it up, which is assumed to take a second. An H atom that splits off an arriving molecule on a metal is assumed not to return. The layer is one packing in a small periodic cell, on an ideal slab, and a missing molecule repeats in every cell. A real layer has a range of gaps, and boundaries and dirt, and can spread aside to make room. A co-reactant can also change it, as by hydrolysing a silane's remaining ligands. So these numbers don't say whether a real film grows. No barrier in a layer has been checked against a measurement. Forty cases on layers were searched again, from another seed and with twice the effort. In r²SCAN+rVV10, 76 bound states moved by 0.06 eV on average (5% of the binding), and three were lower by 0.2 to 0.9 eV. 126 reactions' tops moved by 0.15 eV (13% of their mean distance from the gas's level): 12 were lower by 0.2 to 1.3 eV, and 14 higher by 0.2 to 1.0. So the fastest rate at 250 °C moved over a hundredfold on 17 of 75 faces. Both searches share their potentials and their rules for sites, and can miss the same path. These are calculated steps on ideal slabs, and no forecast of whether or where a film grows, even where the methods agree. A rule that we built on such steps called 22 of 50 published cases of selective deposition rightly (44%), where always saying “no selectivity” gets 25."], "members": [{"member": "bare Cu(111)", "note": "AlMe₂(OiPr) → C₅H₁₂AlO* + H*, by C–H scission. Its top is a constrained structure, and no saddle.", "r²SCAN+rVV10": 2.81, "rev-vdW-DF2": 2.82, "optB88-vdW": 2.47}, {"member": "bare Ru(0001)", "note": "[C₄H₉S]* + AlMe₂(OiPr) → Me* + [C₄H₉S]AlMe(OiPr), where the inhibitor's group is in square brackets. Its top is a constrained structure, and no saddle.", "r²SCAN+rVV10": 1.67, "rev-vdW-DF2": 2.06, "optB88-vdW": 1.8}]}, {"quantity": "the whole precursor's adsorption energy on the layer with one molecule missing, in eV", "methods_and_checks": ["Plane-wave PAW DFT on slabs in the DFT code. Learned potentials proposed the structures, r²SCAN+rVV10 converged them, and any other method is a single point on those. Energies have no zero-point terms. Each member has the fastest of its searched reactions, by transition-state theory at 250 °C and 10 Pa, so the sort can change along the series. A product can fall back until its by-product leaves, or until a further step uses it up, which is assumed to take a second. An H atom that splits off an arriving molecule on a metal is assumed not to return. The layer is one packing in a small periodic cell, on an ideal slab, and a missing molecule repeats in every cell. A real layer has a range of gaps, and boundaries and dirt, and can spread aside to make room. A co-reactant can also change it, as by hydrolysing a silane's remaining ligands. So these numbers don't say whether a real film grows. No barrier in a layer has been checked against a measurement. Forty cases on layers were searched again, from another seed and with twice the effort. In r²SCAN+rVV10, 76 bound states moved by 0.06 eV on average (5% of the binding), and three were lower by 0.2 to 0.9 eV. 126 reactions' tops moved by 0.15 eV (13% of their mean distance from the gas's level): 12 were lower by 0.2 to 1.3 eV, and 14 higher by 0.2 to 1.0. So the fastest rate at 250 °C moved over a hundredfold on 17 of 75 faces. Both searches share their potentials and their rules for sites, and can miss the same path. These are calculated steps on ideal slabs, and no forecast of whether or where a film grows, even where the methods agree. A rule that we built on such steps called 22 of 50 published cases of selective deposition rightly (44%), where always saying “no selectivity” gets 25."], "members": [{"member": "bare Cu(111)", "r²SCAN+rVV10": -0.9, "rev-vdW-DF2": -0.59, "optB88-vdW": -0.95}, {"member": "bare Ru(0001)", "r²SCAN+rVV10": -0.57, "rev-vdW-DF2": -0.5, "optB88-vdW": -0.77}]}, {"quantity": "the energy of the fastest reaction's top on the layer with one molecule missing, from the reactants, in eV", "methods_and_checks": ["Plane-wave PAW DFT on slabs in the DFT code. Learned potentials proposed the structures, r²SCAN+rVV10 converged them, and any other method is a single point on those. Energies have no zero-point terms. Each member has the fastest of its searched reactions, by transition-state theory at 250 °C and 10 Pa, so the sort can change along the series. A product can fall back until its by-product leaves, or until a further step uses it up, which is assumed to take a second. An H atom that splits off an arriving molecule on a metal is assumed not to return. The layer is one packing in a small periodic cell, on an ideal slab, and a missing molecule repeats in every cell. A real layer has a range of gaps, and boundaries and dirt, and can spread aside to make room. A co-reactant can also change it, as by hydrolysing a silane's remaining ligands. So these numbers don't say whether a real film grows. No barrier in a layer has been checked against a measurement. Forty cases on layers were searched again, from another seed and with twice the effort. In r²SCAN+rVV10, 76 bound states moved by 0.06 eV on average (5% of the binding), and three were lower by 0.2 to 0.9 eV. 126 reactions' tops moved by 0.15 eV (13% of their mean distance from the gas's level): 12 were lower by 0.2 to 1.3 eV, and 14 higher by 0.2 to 1.0. So the fastest rate at 250 °C moved over a hundredfold on 17 of 75 faces. Both searches share their potentials and their rules for sites, and can miss the same path. These are calculated steps on ideal slabs, and no forecast of whether or where a film grows, even where the methods agree. A rule that we built on such steps called 22 of 50 published cases of selective deposition rightly (44%), where always saying “no selectivity” gets 25."], "members": [{"member": "bare Cu(111)", "note": "[C₄H₉S]* + AlMe₂(OiPr) → Me* + [C₄H₉S]AlMe(OiPr), where the inhibitor's group is in square brackets.", "r²SCAN+rVV10": 0.11, "rev-vdW-DF2": 0.36, "optB88-vdW": 0.04}, {"member": "bare Ru(0001)", "note": "AlMe₂(OiPr) → AlMe(OiPr)* + Me*. Its top is a constrained structure, and no saddle.", "r²SCAN+rVV10": -0.36, "rev-vdW-DF2": -0.18, "optB88-vdW": -0.52}]}]}